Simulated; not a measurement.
{"title": "Hf dissolved in tetragonal Mo₂N", "series": ["Guests in tetragonal Mo₂N, on the Mo site", "Hf in conducting nitrides, on a metal's site"], "method": "Plane-wave PAW DFT in our DFT code, in a neutral periodic cell of the ideal crystal, of fixed size, at 0 K, with no zero-point energy or spin–orbit coupling. The learned potential PET-OMat-S 1.0 proposed starting structures, and gives none of the values. r²SCAN relaxed them with quicker settings: a 2×2×2 k-mesh, a smearing of 0.2 eV, coarser grids, larger cores for a host's late metals, and plane waves that fade out around 390 eV. r²SCAN's energies are single points at those structures, on a 6×6×6 mesh (interpolated from a coarser one) with that cutoff at 510 eV and a search for lower electronic and magnetic states, and are extrapolated from a smearing of 0.1 eV to none. PBEsol, RPBE and optB86b-vdW gave single points on the coarse mesh, with spin only where r²SCAN has moments and with those structures stretched to each one's own lattice, and take r²SCAN's correction for the mesh.", "definitions": "A solution energy is that of putting one guest atom in the crystal, and is positive where that costs energy. The guest comes from hexagonal close-packed Hf. A removed host atom joins its own pure element (body-centred cubic Mo; N₂ gas), so energies for different sites aren't for one equilibrium. A relaxation volume is by how much the defect would swell the crystal at a fixed shape (which the bulk modulus also assumes), from the cell's pressure. The strain energy is roughly what that swelling would take off the solution energy, and hasn't been taken off.", "known_errors": "These solution energies haven't been checked against measurements. In tests, a final mesh 1.6 times as dense moved 9 solution energies by 0.03 eV on average (0.9% of their size, and 0.06 eV at most). Cells of twice the size moved 15 solution energies by 0.05 eV on average (1.4% of their size, and 0.19 eV at most). VASP in our DFT code's place moved 9 solution energies by 0.01 eV on average (0.3% of their size, and 0.03 eV at most).", "doubts": ["Some of these results are doubtful; see the notes after them."], "host": {"name": "tetragonal Mo₂N", "structure": "β-Mo₂N type, which is rock salt with ordered vacancies on half the nitrogen sites", "space_group": "I4_1/amd (141)", "r²SCAN lattice constants, Å": [4.254, 4.254, 7.929], "r²SCAN bulk modulus, GPa": 318, "supercell": "96 sites, at least 11.63 Å from their images", "formation energy, eV per atom": {"r²SCAN": -0.32, "PBEsol": -0.41, "RPBE": -0.14, "optB86b-vdW": -0.39}, "r²SCAN mean Bader charges, e": {"Mo": 0.79, "N": -1.57}}, "sites": {"on the Mo site": {"solution energy, eV": {"against pure Mo": {"r²SCAN": -2.17, "PBEsol": -1.91, "RPBE": -1.91, "optB86b-vdW": -1.99}}, "agreement": "r²SCAN, PBEsol, RPBE and optB86b-vdW put it from -2.17 to -1.91 eV, a spread of 12% of r²SCAN's value.", "in r²SCAN": {"guest's nearest atoms' distances, Å": {"N": [2.13, 2.15, 2.15]}, "guest's Bader charge, e": 1.63, "guest's Bader volume, Å³": 12.4, "guest's moment, μB": 0.0, "relaxation volume, Å³": 4.0, "those distances in the perfect crystal, Å": {"N": [2.09, 2.13, 2.13]}, "guest's distance from the site, Å": 0.0, "largest move of a host atom, Å": 0.18, "strain energy of the fixed cell, eV": 0.01, "atoms around the guest (x y z from it, Å)": "N 0.00 0.00 2.13; N 0.00 -2.15 0.04; N 0.00 2.15 0.04; Mo 2.26 0.00 -1.89; Mo -2.26 0.00 -1.89; Mo -2.15 0.00 2.04; Mo 2.15 0.00 2.04; Mo 0.00 2.17 -2.06; Mo 0.00 -2.17 -2.06; Mo 0.00 -2.16 2.15; Mo 0.00 2.16 2.15; Mo -2.14 -2.19 0.27; Mo -2.14 2.19 0.27; Mo 2.15 2.18 0.27; Mo 2.15 -2.19 0.27"}}}, "notes_on_the_results": {"doubts": ["With the quicker settings the perfect supercell distorts by itself, and gains 0.18 eV. Its defects may distort it differently, so their energies are uncertain by about that much.", "In r²SCAN this ideal crystal would gain by forming vacancies at any chemical potentials, so a real one probably differs from it, and nothing is given for an equilibrium.", "In r²SCAN the guest and a vacancy on the Mo sites still repel by 0.35 eV when 4.98 Å apart. If that comes from the cell's size, that site's solution, binding and activation energies are off by up to as much."]}, "run_times": ["r²SCAN relaxation of the perfect supercell, in our DFT code (96 atoms): 57 s on 16 vCPUs (AMD EPYC).", "r²SCAN single points at the full cutoff, on the fine mesh with a search for lower electronic states, and on the coarse mesh, in our DFT code (96 atoms): 766 s on 16 vCPUs (AMD EPYC).", "single points in PBEsol, RPBE, optB86b-vdW, in our DFT code (96 atoms): 130 s on 8 vCPUs (AMD EPYC).", "relaxations of a reference crystal or molecule in each functional, in our DFT code, 8 runs (1 to 6 atoms): 6 to 93 s each on 8 vCPUs (AMD EPYC).", "a search for single sites' forms with the learned potential PET-OMat-S 1.0, which only proposes structures (96 atoms): 46 s on 4 vCPUs (Intel Xeon).", "r²SCAN relaxations of one site, in our DFT code (96 atoms): 118 s on 8 vCPUs (AMD EPYC).", "r²SCAN single points at the full cutoff, on the fine mesh with a search for lower electronic states, and on the coarse mesh, in our DFT code (96 atoms): 39 s on one H100.", "single points in PBEsol, RPBE, optB86b-vdW, in our DFT code (96 atoms): 13 s on one H100."]}